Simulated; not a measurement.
{"formula": "Ra2MgRuO6", "space_group": "Fm-3m", "property": "magnetocrystalline anisotropy and orbital moments", "method": {"name": "r²SCAN with spin–orbit coupling, by second variation with a local stand-in for r²SCAN's exchange–correlation kernel in the spins' response", "program": "dft", "known_error": "On 20 ferromagnetic metals in our tests, given their measured structures and orders, it had the measured easy direction for 15 and the anisotropy constant within a factor of two for 10, but another order can reverse its sign."}, "notes": ["These values belong to the calculated collinear order, which may well not be the real one, and another order would have others.", "The finest k-mesh has 1,568 points, with 153 empty bands and a smearing of 0.1 eV.", "In the calculated order, spins are opposed in half of the Ru–Ru pairs at 5.78 Å and in all at 8.18 Å. The real crystal's pattern can be another.", "The remaining notes are on the crystal's structure and ground state.", "Nearly all the compounds of Ra from which the hull is built are copies of like elements' compounds, so a missing competing phase is likelier than usual.", "Without a U, r²SCAN can turn an insulating oxide or halide with moments into a metal.", "The magnetic orders were compared without spin–orbit coupling, which is strong on Ru, and can change which is lowest.", "r²SCAN can give a metal moments that are too large, or that the real one lacks, and can choose the wrong order."], "caution": "The crystal's structure or ground state is in some doubt; see the notes after the results.", "values": {"anisotropy_constant_MJ_per_m3": null}, "structure": {"cell": {"a": 8.179}, "sites": [["Ra", "8c", 0.25, 0.25, 0.25], ["Mg", "4a", 0, 0, 0], ["Ru", "4b", 0.5, 0.5, 0.5], ["O", "24e", 0.2629, 0, 0]], "relaxed_in": "r²SCAN", "starting_structure": "a guess, made by putting other elements into another crystal's structure, with its cell estimated from like compounds, by learned potentials and a fit to DFT's volumes"}, "ground_state": {"method": "r²SCAN", "program": "dft", "energy_above_hull_meV_per_atom": 21, "magnetic_order": "antiferromagnetic"}, "notes_on_the_results": {"notes": ["None of the figures below is given as a value, since it is an oxide or a halide that comes out as a metal, which is often false and then spoils the anisotropy.", "Spin–orbit coupling is added to the collinear state by second variation. In r²SCAN the spin moments within atomic spheres are Ru ±1.03, O ±0.07 μB.", "The easy axis comes out as [1 1 −1]. Spins at right angles to it, along [1 −1 0], cost 4.73 meV per magnetic atom more, so K = 5.54 MJ/m³, to within about 0.23 from the k-points and their smearing. The order has less symmetry than the crystal, and this is for the domain whose spins are reversed by the shortest step along [110] and kept by that along [011].", "Orbital moments within atomic spheres, in second variation, with the spins along [1 1 −1] and then along [1 −1 0], and positive where parallel to the atom's spin: Ru −0.006 and 0.012; O 0.001 and 0.003 μB.", "The remaining notes are on the crystal's structure and ground state.", "The Ru ions lie on a symmetry axis and, by a rough count from the net moment, may have their d level partly filled. Uniform strains that split it led to no clearly lower state, but no run started from a Jahn–Teller distortion that alternates from ion to ion. So r²SCAN could have missed a gap that needs such a distortion, or an order of the orbitals or charges."]}, "run_times": {"this_property": ["r²SCAN single point with force-theorem magnetic anisotropy, 2 runs (20 atoms, 196 k-points, spin-polarised): 49 s and 7.1 min (1,568-point k-mesh for the non-self-consistent bands) on 16 vCPUs (Intel Xeon).", "pymatgen, Ewald sums of magnetic dipoles: 1 s on 4 vCPUs (AMD EPYC).", "Together these used 2.1 vCPU-hours."]}}